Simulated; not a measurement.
{"formula": "AuCr2Te4", "space_group": "Fd-3m", "property": "Bader charges", "method": {"name": "r²SCAN+rVV10, with Bader's analysis of the density", "program": "our DFT code", "known_error": "In our tests on over 100 crystals, our DFT code's and VASP's mean charges of an element differed by 0.01 e in the median, and by about 0.3 e at most, in perchlorates, where our DFT code's match a calculation with all the electrons."}, "notes": ["A Bader charge is not an oxidation state: in a salt it's usually smaller, and in an alloy it also counts how the atoms share the space.", "Our own script averages the atoms' charges, and gives any maximum of the density on a bond between two like atoms of a non-metal or metalloid to those atoms.", "Electrons between the atoms, as in an electride, count as an atom's unless the density has a maximum there.", "The values leave out spin–orbit coupling.", "The remaining notes are on the crystal's structure and ground state.", "r²SCAN+rVV10 can give a metal moments that are too large, or that the real one lacks, and can choose the wrong order."], "values": {"mean_charges_e": {"Au": -0.23, "Cr": 0.97, "Te": -0.43}, "mean_basin_volumes_Å3": {"Au": 28.0, "Cr": 12.3, "Te": 32.7}}, "structure": {"origin_choice": 2, "cell": {"a": 11.365}, "sites": [["Au", "8a", 0.125, 0.125, 0.125], ["Cr", "16d", 0.5, 0.5, 0.5], ["Te", "32e", 0.261, 0.261, 0.261]], "relaxed_in": "r²SCAN+rVV10", "starting_structure": "a guess, made by putting other elements into another crystal's structure, and relaxing or resizing it with learned potentials"}, "ground_state": {"method": "r²SCAN+rVV10", "program": "our DFT code", "energy_above_hull_meV_per_atom": 0, "magnetic_order": "ferromagnetic"}, "run_times": {"this_property": ["Our DFT code, r²SCAN+rVV10 single point with Bader charges (14 atoms, 6×6×6 k-mesh, spin-polarised): 40 s on 16 vCPUs (AMD EPYC)."]}}